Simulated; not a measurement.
{"property": "nucleation of a metal on a surface: a small cluster, flat against heaped", "metal": "Mn", "atoms": 6, "substrate": "bare InP(110)", "series": ["Mn clusters on bare InP(110), by the number of atoms", "Clusters of 6 atoms on bare InP(110), by the metal", "Clusters of 6 Mn atoms, by the substrate"], "slab": "The slab was cut from the bulk crystal, with 5 atomic layers and a bare, relaxed back. The lowest 2 are held. Its cell has 60 atoms.", "method": "Plane-wave PAW DFT, with a dipole correction, a 2×2 k-mesh shifted off Γ and 0.03 eV of Gaussian smearing, from which the energies are extrapolated to none. r²SCAN+rVV10 (cutoff 510 eV) chose the structures. PBEsol (420 eV) and rev-vdW-DF2 (420 eV) relaxed those again wherever they give a value, with no wider search. All are on r²SCAN+rVV10's lattice. HSE06+D3(BJ) (420 eV) gives single points on r²SCAN+rVV10's structures. In the DFT code each final energy had a search for lower electronic states with collinear spins, which doesn't try every magnetic order. There is no spin–orbit, zero-point or thermal term, and no vibrations were calculated. The free atom is in each method's lowest state, which needn't be the real atom's.", "search": "The learned potentials PET-MAD-S v1.6.0 and PET-OMat-S v1.0.0 (with D3) and a third one relaxed 578 random, grown and altered starts, some of them as deep as the lone adatom, and any that split or came within 4.3 Å of its periodic image was dropped. r²SCAN+rVV10 at 450 eV on a 1×1 k-mesh shifted off Γ began to relax 39 of their low structures, and went on with 8, of which 4 had the full settings. A potential also chose some of the relaxations' steps, but every structure here ends on DFT's own forces (at most 0.06 eV/Å, or 0.08 in the other relaxed methods). PBEsol's values for the flat cluster of 3 are from another structure, which another search had chosen, and which is 0.24 eV lower in that method. rev-vdW-DF2's values for the flat cluster of 3 are from another structure, which another search had chosen, and which is 0.29 eV lower in that method. HSE06+D3(BJ)'s values for the flat cluster of 4 are from another structure, which another search had chosen, and which is 0.30 eV lower in that method.", "definitions": "A cluster is heaped if an atom sits on top of others, or stands over 1.2 Å above one and clearly further from the slab, so an upright one counts. Any other is called flat, and can be tilted, puckered or even three-dimensional. Either may be a saddle. One under which a bond of the slab has parted counts apart, as reacted. Reactions, alloying and defects weren't searched for. But for their difference, the energies are of the lower of flat and heaped, and a positive binding is a gain.", "known_errors": "This method missed our own marks against measurements. In r²SCAN+rVV10, dimers' binding on metals had a median error of 47% (0.09 eV; always guessing the measured median gives 34%), too strong in 6 of 14, with the right sign in 10 of 11 changes over 0.1 eV. Lone atoms' binding, nearly all on metals, had a median error of 26% (0.53 eV; always guessing the measured median gives 15%), too strong in 21 of 26, with the right sign in 48 of 62 changes over 0.1 eV. Whether the flat cluster of six is the lower gave the observed wetting in 50 of 59 pairs, and wrongly said 'wets' in 9 and 'does not wet' in 0, while guessing that metals alone are wetted gets 50. No nitride, silica or passivated face was among these. A search of twice the effort from another seed, on 25 random pairs of this sort, ended over 0.1 eV lower for 8 of 129 structures and as much higher for 1 (by at most 1.2 eV, or 11% of that one's binding against free atoms). It found 6 forms that the first hadn't, and missed 3. With a denser mesh (and a metal one layer thicker) or a wider sheet, the binding per atom of 12 clusters of four against free atoms moved by at most 0.09 eV (2%). Heaped less flat moved by at most 0.11 eV (10% of its mean size), but for one case whose new search missed the lowest heap, by 2.0 eV.", "doubts": ["Some of these results are doubtful; see the notes after them."], "note": "Its flat form's atoms differ in height by 2.0 Å, so that form isn't a level layer.", "energies_eV": {"heaped less flat, for the whole cluster (positive if flat is lower)": {"r²SCAN+rVV10": 0.33, "HSE06+D3(BJ)": 0.34}, "binding per atom, against lone adatoms": {"r²SCAN+rVV10": 0.22, "HSE06+D3(BJ)": 0.18}, "binding per atom, against free atoms": {"r²SCAN+rVV10": 2.72, "HSE06+D3(BJ)": 2.39}, "binding against two clusters, of 4 and 2 atoms": {"r²SCAN+rVV10": -0.69, "HSE06+D3(BJ)": -0.18}, "binding against two clusters, of 3 and 3 atoms": {"r²SCAN+rVV10": -0.45}}, "agreement_on_the_sign": {"heaped less flat, for the whole cluster (positive if flat is lower)": "all 2 methods agree", "binding per atom, against lone adatoms": "all 2 methods agree"}, "changes_of_form": ["In PBEsol the flat cluster reacted with the surface.", "In rev-vdW-DF2 the flat cluster fell apart.", "In PBEsol the heaped cluster fell apart."], "reacted_over_the_lowest_intact_in_r²SCAN+rVV10_eV": -1.59, "structures_in_r²SCAN+rVV10": {"surface_cell_ang": [[12.49, 0.0], [0.0, 11.77]], "flat": {"shape": "three-dimensional", "raised_atoms": 0, "distances_between_neighbours_ang": [2.66, 2.74, 2.75, 2.76, 2.77, 2.77], "each_atom's_nearest_in_the_slab_ang": ["P 2.47", "P 2.45", "P 2.40, P 2.45, P 2.67", "P 2.45", "P 2.40, P 2.48, P 2.62", "P 2.55, In 2.87, In 2.93"], "heights_over_the_clean_slab's_highest_atom_but_H_ang": [1.08, 1.29, 0.02, 2.01, 0.03, 1.28], "largest_move_of_a_slab_atom_but_H_ang": 1.16, "bader_charge_e": 3.21, "atoms'_Hirshfeld_moments_muB": [4.1, -4.4, -4.3, -4.5, -4.3, 4.6], "moment_of_the_cell_muB": -10.0, "highest_filled_and_lowest_empty_level_on_the_mesh_from_the_vacuum_eV": [-4.31, -3.74], "binding_within_the_cluster_lifted_off_and_frozen_eV": 4.18, "binding_of_that_frozen_cluster_to_the_slab_eV": 12.11, "distance_to_its_periodic_image_ang": 5.8, "atoms_from_its_middle_ang": ["Mn -0.48 -1.59 0.13", "Mn 2.00 2.63 0.34", "Mn 1.74 -2.88 -0.93", "Mn -0.07 0.98 1.05", "Mn -2.72 -2.76 -0.93", "Mn -0.46 3.62 0.33"], "nearest_slab_atoms_ang": ["P -4.40 -4.48 -1.04", "P 3.52 -4.49 -1.02", "P 3.70 1.56 -1.05", "P -0.51 -3.86 -0.84", "P -0.47 1.63 -1.28", "P -2.58 -1.45 -3.18", "P 1.67 -1.49 -3.21", "In 1.67 -0.04 -0.93", "In -2.56 0.10 -0.86", "In -2.30 5.51 -0.79", "In 1.55 5.41 -0.82", "In -4.60 -3.07 -3.28", "In 3.69 -3.08 -3.26", "In -0.48 -2.93 -3.30"]}, "heaped": {"shape": "three-dimensional", "raised_atoms": 1, "distances_between_neighbours_ang": [2.59, 2.65, 2.67, 2.7, 2.91, 2.94, 3.07], "each_atom's_nearest_in_the_slab_ang": ["P 2.46", "In 2.71, In 2.81", "P 2.46, P 2.56, P 2.70, In 2.71", "P 2.53, P 2.55, P 2.63, In 2.78", "P 2.39", "P 2.55, In 2.82, In 2.93"], "heights_over_the_clean_slab's_highest_atom_but_H_ang": [2.13, 1.01, 0.18, 0.12, 0.89, 1.89], "largest_move_of_a_slab_atom_but_H_ang": 0.93, "bader_charge_e": 3.0, "atoms'_Hirshfeld_moments_muB": [4.6, -4.2, 4.1, -4.2, 4.5, -4.6], "moment_of_the_cell_muB": 0.0, "highest_filled_and_lowest_empty_level_on_the_mesh_from_the_vacuum_eV": [-4.27, -3.87], "binding_within_the_cluster_lifted_off_and_frozen_eV": 5.02, "binding_of_that_frozen_cluster_to_the_slab_eV": 10.95, "distance_to_its_periodic_image_ang": 4.4, "atoms_from_its_middle_ang": ["Mn -0.28 0.76 1.09", "Mn 0.06 3.07 -0.03", "Mn 2.06 1.12 -0.86", "Mn -2.03 1.21 -0.92", "Mn 0.02 -4.31 -0.14", "Mn 0.18 -1.84 0.86"], "nearest_slab_atoms_ang": ["P 0.17 -6.50 -1.11", "P 0.03 -0.25 -1.12", "P -3.87 -0.56 -1.06", "P 3.98 -0.55 -1.09", "P -2.04 2.31 -3.30", "P 2.16 2.31 -3.28", "In -2.24 3.97 -1.12", "In 2.61 3.77 -0.96", "In 2.10 -2.40 -1.13", "In -1.96 -2.38 -1.07", "In -4.06 0.71 -3.35", "In 4.18 0.74 -3.35", "In 0.08 0.86 -3.52", "In 0.08 -5.21 -3.38"]}, "reacted": {"shape": "three-dimensional", "distances_between_neighbours_ang": [2.58, 2.71, 2.8, 2.8, 2.86, 2.88], "each_atom's_nearest_in_the_slab_ang": ["P 2.34, P 2.42, P 2.43, In 2.64, In 2.66", "P 2.36, P 2.39, P 2.42, P 2.70", "P 2.39, P 2.46, P 2.47, P 2.47", "P 2.39, P 2.47, P 2.69", "P 2.36, P 2.39, P 2.69", "P 2.30, P 2.32"], "heights_over_the_clean_slab's_highest_atom_but_H_ang": [-0.34, -0.91, -2.22, 0.23, 0.12, 2.15], "slab_bonds_parted": {"In–P": 6}, "largest_move_of_a_slab_atom_but_H_ang": 2.25, "bader_charge_e": 4.59, "atoms'_Hirshfeld_moments_muB": [3.0, -4.0, 3.8, 4.2, -3.8, -4.3], "moment_of_the_cell_muB": -2.0, "highest_filled_and_lowest_empty_level_on_the_mesh_from_the_vacuum_eV": [-4.4, -3.96], "distance_to_its_periodic_image_ang": 7.0, "atoms_from_its_middle_ang": ["Mn 1.04 -1.43 -0.18", "Mn 2.83 0.64 -0.75", "Mn -1.18 1.64 -2.06", "Mn -2.96 -1.15 0.39", "Mn -0.75 0.66 0.29", "Mn 1.03 -0.36 2.31"], "nearest_slab_atoms_ang": ["P 2.92 -0.84 1.09", "P -0.80 -1.43 1.38", "P 0.76 0.26 -1.90", "P -1.12 3.01 -0.01", "P 3.18 2.93 -0.06", "P -4.74 -2.83 0.07", "P -0.99 2.82 -4.23", "P -2.93 -0.11 -2.09", "In 0.25 -3.95 -0.37", "In 3.13 -2.32 -1.56", "P 5.11 -0.10 -2.00", "In -3.41 1.57 0.45", "In 1.20 2.34 1.46", "In -0.88 -1.77 -2.24", "In -0.95 4.49 -2.16", "In 5.45 1.83 -0.33", "In -3.17 1.34 -4.25", "In 1.17 1.35 -4.22", "In -2.62 -4.27 -0.33", "In -5.14 -1.48 -2.14"]}}, "states_in_HSE06+D3(BJ)": {"flat": {"moment_of_the_cell_muB": -10.0, "highest_filled_and_lowest_empty_level_on_the_mesh_from_the_vacuum_eV": [-4.2, -3.4]}, "heaped": {"moment_of_the_cell_muB": 0.0, "highest_filled_and_lowest_empty_level_on_the_mesh_from_the_vacuum_eV": [-4.21, -3.54]}, "clean slab": {"band_edges_from_the_vacuum_on_a_2x2_mesh_through_Gamma_eV": [-5.6, -3.9]}, "D3's_part_of_heaped_less_flat_which_can_jump_with_coordination_eV": -0.01}, "lone_adatom": {"binding_against_the_free_atom_eV": {"r²SCAN+rVV10": 2.5, "PBEsol": 2.79, "rev-vdW-DF2": 2.37, "HSE06+D3(BJ)": 2.21}, "in_r²SCAN+rVV10": {"each_atom's_nearest_in_the_slab_ang": ["P 2.59, P 2.59, In 2.69, P 2.79"], "heights_over_the_clean_slab's_highest_atom_but_H_ang": [0.26], "largest_move_of_a_slab_atom_but_H_ang": 0.83, "bader_charge_e": 0.82, "atoms'_Hirshfeld_moments_muB": [4.6], "moment_of_the_cell_muB": 5.0, "highest_filled_and_lowest_empty_level_on_the_mesh_from_the_vacuum_eV": [-4.76, -3.73]}}, "free_atom's_unpaired_electrons": {"r²SCAN+rVV10": 5.0, "PBEsol": 5.0, "rev-vdW-DF2": 5.0, "HSE06+D3(BJ)": 5.0}, "clean_slab_in_r²SCAN+rVV10": {"band_edges_from_the_vacuum_on_a_2x2_mesh_through_Gamma_eV": [-5.41, -4.07]}, "other_runs": "Those of the lone adatom, the clean slab and the other references are in this pair's record of two atoms, and each smaller cluster's in its own.", "notes_on_the_results": {"doubts": ["An atom of the heaped cluster of 5 lies 1.0 Å below the slab's highest atom but H, and so in the surface or a hollow of it.", "With 5 atoms a structure that is over 1 eV lower counts as reacted only because it stretches a bond by under 0.3 Å past our limit. So energies that use that size rest on that limit, and can jump between sizes or metals.", "The lowest clusters of 3 and 4 lie at another depth than this size's, by over 1.5 Å. So a binding that counts from such a one includes a change of place, and can be large and of either sign.", "The lone adatom is only metastable. A separate search found one that stretches or opens a bond of the surface, and is more strongly bound by 0.53 eV in r²SCAN+rVV10 (18% of its binding).", "With 5 Mn, a heaped structure that was about 0.7 eV lower on the rough settings didn't keep that form as it was relaxed further. So the heaped one that is left lies high, and the energies that would rest on it are left out.", "With 5 and 6 Mn a learned potential gave a lower structure that came too near its periodic image, such as an endless chain, so a larger cell may hold a lower and longer shape.", "With 2, 3, 4, 5 and 6 Mn a reacted structure lies lower in r²SCAN+rVV10, so the intact ones that the energies use are only metastable.", "The program questioned the state or energy of the flat cluster in HSE06+D3(BJ) (unconfirmed_state) and the heaped cluster in HSE06+D3(BJ) (dispersion_reference_change)."]}, "run_times": ["relaxations with a learned potential, and not DFT, 5 runs (66 atoms): 1 to 20 s each on one shared H100.", "search for a cluster's structures on the learned potential PET-MAD-S v1.6.0 (66 atoms): 684 s on 8 vCPUs (AMD EPYC).", "search for a cluster's structures on the learned potential PET-OMat-S v1.0.0 (66 atoms): 459 s on 8 vCPUs (AMD EPYC).", "r²SCAN+rVV10 points of a first look at a cluster, in the DFT code, 12 runs (66 atoms): 13 to 21 s each on one H100.", "r²SCAN+rVV10 points of a first look at a cluster (first steps chosen on PET-MAD-S v1.6.0, corrected to them), in the DFT code, 11 runs (66 atoms): 20 to 35 s each on one H100.", "r²SCAN+rVV10 points of a first look at a cluster (first steps chosen on PET-OMat-S v1.0.0, corrected to them), in the DFT code, 16 runs (66 atoms): 18 to 61 s each on one H100.", "r²SCAN+rVV10 points that relax a cluster, in the DFT code, 3 runs (66 atoms): 13 to 21 s each on one H100.", "r²SCAN+rVV10 points that relax a cluster (first steps chosen on PET-OMat-S v1.0.0, corrected to them), in the DFT code, 5 runs (66 atoms): 20 to 49 s each on one H100.", "r²SCAN+rVV10 points that relax a cluster, with the search for lower states, in the DFT code, 2 runs (66 atoms): 43 to 45 s each on one H100.", "r²SCAN+rVV10 points that relax a cluster, with the search for lower states (first steps chosen on PET-OMat-S v1.0.0, corrected to them), in the DFT code, 2 runs (66 atoms): 47 to 72 s each on one H100.", "search for a cluster's structures at the lone adatom's depth, on the learned potential PET-MAD-S v1.6.0, 3 runs (66 atoms): 226 to 308 s each on 16 vCPUs (AMD EPYC).", "search for a cluster's structures at the lone adatom's depth, on the learned potential PET-OMat-S v1.0.0, 3 runs (66 atoms): 145 to 177 s each on 16 vCPUs (AMD EPYC, Intel Xeon).", "PBEsol points that relax a cluster, with the search for lower states, in the DFT code, 3 runs (66 atoms): 49 to 54 s each on one H100.", "rev-vdW-DF2 points that relax a cluster, with the search for lower states, in the DFT code, 3 runs (66 atoms): 48 to 72 s each on one H100.", "HSE06+D3(BJ) single point of a cluster on its slab, with the search for lower states, in the DFT code, 2 runs (66 atoms): 92 to 121 s each on one H100.", "r²SCAN+rVV10 single points of a cluster lifted off its slab, with the search for lower states, in the DFT code, 2 runs (6 atoms): 26 to 34 s each on one H100."]}